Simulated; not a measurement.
{"material": "I4/m Nb₂₁S₈(110) on C2/m As₂Te₃(201)", "family": "metals on semiconductors and insulators", "design": {"substrate": "As2Te3", "film": "Nb21S8", "fit": 1}, "method": "One abrupt interface between two stoichiometric slabs in vacuum, at 0 K, with the film strained to the substrate. Indices are on the axes of each space group's standard setting. Each crystal was relaxed beforehand in r²SCAN+rVV10 in VASP. The learned potential PET-MAD ranked its faces and endings, and with D3 chose the arrangement, and but for magnetic metals and some other magnets set the film's thinning and inner displacements and each slab's far face, which DFT holds as they are. r²SCAN+rVV10 in our DFT code (PAW, 480 eV, dipole correction) relaxed up to 6 Å on each side of the interface, and the same atoms of each slab alone, for up to three pairs of endings. The values are those of the pair with the highest work of separation less the cost of its two cuts, which is the potential's less what the bare slabs gain in DFT. A further search with PET-MAD and D3 then tried the pairs of endings for which the first had kept no abrupt placing, and kept the lowest abrupt one or, failing that, the lowest that reacts. Its best pair of endings was relaxed in the same way, with its next if that was within 0.5 J/m², unless the potential put them over 1.5 J/m² behind the first search's best. They're ranked against single points of the first search's leading pair on that build, whose relaxed bare substrate they use where they share it. In that ranking the cuts' costs are from the bare slabs' DFT energies. Any lead of under 0.4 J/m² then counts as a tie, as does one against a further pair that rests on the cost of a slab whose two faces are unlike. Band edges are those of the unstrained bulk crystals in HSE06, plus any spin–orbit shift, lined up by the atoms' potentials in each slab's middle, and followed to the interface along any field there. The spin–orbit shifts of As₂Te₃ are HSE06's own, on that build. They're how far the whole zone's edges move, against the mean potential, when the coupling is turned on.", "check_against_measurements": {"summary": "The barriers were compared with published measurements on 249 pairs, whatever face was measured and with a pair's two barriers related by its measured gap, and were 0.45 eV off for electrons and 0.53 for holes (root mean square), with the largest misses on wide gaps. Their differences between two substrates under one metal beat predicting none, though for electrons only narrowly without the gaps of over 5 eV, but those between two metals on one substrate didn't: they were 0.44 eV off against 0.38, though 70% of those measured at 0.2 eV or more had the right sign. The works were compared with those of 62 pairs, mostly from liquid drops on ceramics or glass and then raised by 28% (the median by which the solid metals' calculated surface energies exceed their liquids' measured surface tensions), and were 0.76 J/m² too high on average, most of all on nitrides, SiC and diamond, and their differences were worse than predicting none (1.04 against 0.54 J/m²). The dipole is unchecked. Where two metals' barriers were calculated to differ by 0.65 eV or more, the measured difference was typically a third of that, so a ranking of metals is the calculation's, and may not hold in real contacts. The 25 electron barriers that were calculated at 0.6 eV or less, with 1.5 eV or more for holes, were 0.5 eV too low on average. About a fifth of the library was added after this comparison: most of its magnets, ordered alloys and semimetals, every crystal of over 24 atoms, and those with Pr, Nd or a noble gas. Eleven electron barriers with those metals, seven of them Cr's, were then 0.77 eV off, or 0.43 without Cr on BN, which was 2.2 eV too low. Three more were stopped unfinished.", "properties": {"electron barrier": {"bar": "missed, with an error in a change of substrate of 0.63 eV, against a bar of 0.40 and 1.31 for predicting no change", "least_change_taken_as_resolved": "0.65 eV"}, "hole barrier": {"bar": "missed, with an error in a change of substrate of 0.80 eV, against a bar of 0.40 and 1.71 for predicting no change", "least_change_taken_as_resolved": "0.8 eV"}}, "failed": {"a barrier's change between two metals on one substrate": "an error of 0.44 eV, against a bar of 0.40 and 0.38 for predicting no change", "work of separation": "an error in a change of 1.04 J/m², against a bar of 0.45 and 0.54 for predicting no change"}}, "known_limit": "Against measurements of liquid metals on crystals with a gap, this method's works of separation did worse than predicting no change. They are those of ideal, clean faces, and can be many times the measured ones, above all on diamond, SiC and nitrides. Our DFT code often warns that a k-mesh, which is shifted off Γ, lacks the crystal's symmetry. For 107 bulk crystals with that warning, the HSE06 gaps were within 0.1 eV of VASP's. Its effect on the slabs is untested.", "warnings": ["Only those faces of Nb₂₁S₈ that have small cells were tried, so it may have one of lower energy.", "Nothing tests how far the two crystals would react in time, or whether this interface could be grown. Other faces, endings or oxygen contents can give very different values."], "caution": "Some of these results are doubtful; see the notes after them.", "substrate": {"formula": "As2Te3", "space_group": "C2/m", "lattice_lengths_A": [14.653, 4.022, 10.022], "face": "(201)", "cells_in_the_ending": 1, "outer_planes_before_relaxing": "Te, Te at 0.6 Å, AsTe at 1.3 Å, As at 1.9 Å", "on_the_relaxed_bare_face": "each element's outermost atom lies at a depth of 0.0 Å for Te and 1.4 Å for As", "hse06_gap_eV": 0.58, "r2scan_rvv10_gap_without_spin_orbit_coupling_eV": 0.57, "spin_orbit_coupling_included": true, "bare_ionisation_energy_eV": 4.92, "bare_electron_affinity_eV": 4.34}, "film": {"formula": "Nb21S8", "space_group": "I4/m", "lattice_lengths_A": [16.8, 16.8, 3.359], "face": "(110)", "cells_in_the_ending": 1, "outer_planes_before_relaxing": "Nb, Nb at 0.5 Å, Nb₂ at 1.4 Å, NbS at 2.0 Å", "on_the_relaxed_bare_face": "each element's outermost atom lies at a depth of 0.0 Å for Nb and 1.5 Å for S", "note": "The lattice lengths are the unstrained crystal's, and the bare levels the strained film's.", "bare_work_function_eV": 3.6}, "fit": "4 cells of Nb₂₁S₈(110) on 3 of As₂Te₃(201), with [1-11] along [010], in 155.4 Å² and 236 atoms; the film is strained by +0.6% and −3.2% in the plane and +1.3% along its normal", "values": {"electron_barrier_eV": 0.34, "hole_barrier_eV": 0.24, "work_of_separation_J_per_m2": 2.96, "shortest_distance_across_A": 2.57, "interface_dipole_eV": -1.08}, "standard_errors": {}, "definitions": {"electron_barrier_eV": "The substrate's conduction edge less the Fermi level.", "hole_barrier_eV": "The Fermi level less the substrate's valence edge.", "work_of_separation_J_per_m2": "The energy to part the interface into two relaxed slabs, with the film still strained.", "shortest_distance_across_A": "The shortest distance between an atom of the substrate and one of the film.", "interface_dipole_eV": "How far joining raises the film's levels against the substrate's, from where a common vacuum level puts them."}, "search": ["the learned potential PET-MAD, with D3's dispersion, relaxed 32 placings of 2 pairs of endings in its first search and 32 more in its further one, and has a work of separation of 3.02 J/m² for the reported placing", "As₂Te₃ ends, before relaxing and in one cell of its face, in Te, Te at 0.6 Å, AsTe at 1.3 Å, As at 1.9 Å", "Nb₂₁S₈ ends, before relaxing and in one cell of its face, in Nb, Nb at 0.5 Å, Nb₂ at 1.4 Å, NbS at 2.0 Å"], "other_endings": ["in the same functional, on the earlier build, with Nb₂₁S₈ ending in Nb₂S, S at 0.6 Å, NbS at 1.4 Å, Nb₃ at 2.4 Å, which ranks 1.92 J/m² behind: electron barrier 0.28 eV, hole barrier 0.30 eV, dipole −1.12 eV and work of separation 1.08 J/m², with a bare work function of 3.51 eV for Nb₂₁S₈ and S–As nearest across (its joined cell's furthest atom, of As, moved 2.43 Å; less sure, for a rearranged joined cell and the start of a reaction or of mixing)"], "bonding": "shortest distance across 2.57 Å (Nb–As, the film's atom first); contacts within 1.17 times their covalent radii and 0.7 Å of both atoms' shortest: Nb–As 7.7 per nm² at 2.57–2.93 Å, Nb–Te 21.9 per nm² at 2.61–3.26 Å", "structure": {"cell_A": [[-12.065, 0.0, 0.0], [-2.011, -12.884, 0.0], [0.0, 0.0, 48.0]], "symbols": "Te Te As Te As As Te As Te Te Te Te As Te As As Te As Te Te Te Te As Te As As Te As Te Te Te Te As Te As As Te As Te Te Te Te As Te As As Te As Te Te Te Te As Te As As Te As Te Te Te Te As Te As As Te As Te Te Te Te As Te As As Te As Te Te Te Te As Te As As Te As Te Te Te Te As Te As As Te As Te Te Te Te As Te As As Te As Te Te Te Te As Te As As Te As Te Te S Nb Nb S Nb S Nb Nb Nb S Nb S Nb Nb S Nb Nb Nb Nb S Nb Nb Nb Nb S Nb Nb Nb Nb S Nb Nb S Nb S Nb Nb Nb S Nb S Nb Nb S Nb Nb Nb Nb S Nb Nb Nb Nb S Nb Nb Nb Nb S Nb Nb S Nb S Nb Nb Nb S Nb S Nb Nb S Nb Nb Nb Nb S Nb Nb Nb Nb S Nb Nb Nb Nb S Nb Nb S Nb S Nb Nb Nb S Nb S Nb Nb S Nb Nb Nb Nb S Nb Nb Nb Nb S Nb Nb Nb Nb", "substrate_atoms": 120, "positions_from_the_learned_potential_A": [[-10.05, -12.17, 7.0], [-8.04, -8.79, 7.56], [-8.03, -1.55, 8.31], [-10.06, -5.15, 8.26], [-8.04, -11.18, 8.85], [-10.06, -8.05, 9.44], [-10.04, -1.14, 10.05], [-8.04, -4.76, 10.04], [-10.05, -10.43, 10.74], [-8.04, -7.06, 11.33], [-10.05, -3.83, 12.65], [-8.04, -0.46, 13.29], [-10.05, -6.16, 13.89], [-8.04, -9.83, 14.03], [-8.04, -2.9, 14.57], [-8.04, -12.61, 15.14], [-8.04, -5.69, 15.68], [-10.05, -9.36, 15.83], [-10.05, -2.17, 16.42], [-10.05, -11.69, 17.06], [-8.04, -8.46, 18.33], [-10.05, -5.09, 18.97], [-8.04, -10.79, 19.57], [-8.04, -1.57, 19.72], [-10.05, -7.53, 20.25], [-8.04, -4.36, 20.82], [-10.05, -10.32, 21.36], [-10.05, -1.1, 21.51], [-8.04, -6.8, 22.1], [-10.05, -3.43, 22.74], [-8.05, -0.17, 23.99], [-7.92, -9.92, 24.47], [-7.96, -2.68, 24.57], [-8.91, -6.21, 25.79], [-7.9, -12.4, 25.75], [-9.71, -8.6, 26.04], [-10.32, -1.57, 28.7], [-6.85, -5.7, 27.71], [-10.06, -11.72, 29.01], [-9.27, -8.19, 29.12], [-6.03, -12.17, 7.0], [-4.02, -8.79, 7.56], [-4.01, -1.55, 8.31], [-6.04, -5.15, 8.26], [-4.02, -11.18, 8.85], [-6.04, -8.05, 9.44], [-6.02, -1.14, 10.05], [-4.02, -4.76, 10.04], [-6.03, -10.43, 10.74], [-4.02, -7.06, 11.33], [-6.03, -3.83, 12.65], [-4.02, -0.46, 13.29], [-6.03, -6.16, 13.89], [-4.02, -9.83, 14.03], [-4.02, -2.9, 14.57], [-4.02, -12.61, 15.14], [-4.02, -5.69, 15.68], [-6.03, -9.36, 15.83], [-6.03, -2.17, 16.42], [-6.03, -11.69, 17.06], [-4.02, -8.46, 18.33], [-6.03, -5.09, 18.97], [-4.02, -10.79, 19.57], [-4.02, -1.57, 19.72], [-6.03, -7.53, 20.25], [-4.02, -4.36, 20.82], [-6.03, -10.32, 21.36], [-6.03, -1.1, 21.51], [-4.02, -6.8, 22.1], [-6.03, -3.43, 22.74], [-4.03, -0.76, 24.33], [-4.05, -10.0, 24.41], [-3.33, -4.01, 26.56], [-5.07, -5.74, 25.7], [-4.09, -12.38, 25.69], [-5.9, -8.96, 25.88], [-5.98, -2.26, 27.38], [-2.88, -4.4, 29.12], [-6.09, -11.13, 27.76], [-3.73, -7.72, 28.93], [-2.0, -12.17, 7.0], [-12.06, -8.79, 7.56], [-12.05, -1.55, 8.31], [-2.02, -5.15, 8.26], [-12.07, -11.18, 8.85], [-2.01, -8.05, 9.44], [-2.0, -1.14, 10.05], [-12.06, -4.76, 10.04], [-2.0, -10.43, 10.74], [-12.06, -7.06, 11.33], [-2.01, -3.83, 12.65], [-12.06, -0.46, 13.29], [-2.01, -6.16, 13.89], [-12.06, -9.83, 14.03], [-12.06, -2.9, 14.57], [-12.06, -12.61, 15.14], [-12.06, -5.69, 15.68], [-2.01, -9.36, 15.83], [-2.01, -2.17, 16.42], [-2.01, -11.69, 17.06], [-12.06, -8.46, 18.33], [-2.01, -5.09, 18.97], [-12.06, -10.79, 19.57], [-12.06, -1.57, 19.72], [-2.01, -7.53, 20.25], [-12.06, -4.36, 20.82], [-2.01, -10.32, 21.36], [-2.01, -1.1, 21.51], [-12.06, -6.8, 22.1], [-2.01, -3.43, 22.74], [-11.94, -0.57, 24.68], [-12.31, -9.64, 24.55], [-11.81, -3.64, 27.17], [-1.18, -5.31, 25.65], [-12.39, -11.83, 26.13], [-1.94, -8.03, 25.85], [-2.37, -1.1, 28.87], [-10.96, -5.03, 28.97], [-2.28, -11.12, 27.84], [-12.4, -8.09, 27.99], [-11.64, -8.11, 41.0], [-3.55, -9.29, 40.59], [-9.55, -6.79, 40.42], [-5.13, -7.41, 40.18], [-13.15, -9.53, 39.5], [-8.2, -8.64, 39.46], [-3.22, -7.64, 38.48], [-10.64, -8.27, 38.53], [-6.04, -8.92, 38.35], [-13.02, -7.9, 37.58], [-8.22, -6.98, 37.48], [-3.86, -9.2, 36.54], [-11.92, -9.73, 36.21], [-5.35, -7.35, 36.02], [-9.77, -8.41, 36.05], [-2.07, -7.77, 35.35], [-7.62, -8.68, 34.95], [-4.36, -9.13, 33.99], [-10.75, -8.24, 33.79], [-8.61, -6.86, 33.45], [-13.24, -9.55, 33.24], [-6.02, -7.26, 32.85], [-2.92, -7.69, 31.98], [-8.27, -8.58, 31.81], [-12.36, -8.02, 31.49], [-10.34, -6.59, 31.18], [-5.15, -9.17, 30.83], [-1.73, -9.48, 30.06], [-6.73, -7.2, 29.76], [-11.14, -4.89, 41.0], [-3.04, -6.07, 40.59], [-9.05, -3.56, 40.42], [-4.63, -4.19, 40.18], [-12.65, -6.31, 39.5], [-7.7, -5.42, 39.46], [-2.72, -4.41, 38.48], [-10.14, -5.05, 38.53], [-5.54, -5.7, 38.35], [-12.51, -4.68, 37.58], [-7.72, -3.76, 37.48], [-3.36, -5.98, 36.54], [-11.41, -6.51, 36.21], [-4.85, -4.12, 36.02], [-9.27, -5.19, 36.05], [-1.57, -4.55, 35.35], [-7.12, -5.46, 34.93], [-3.88, -5.9, 33.97], [-10.25, -5.02, 33.81], [-8.13, -3.68, 33.42], [-12.79, -6.34, 33.28], [-5.55, -4.02, 32.82], [-2.44, -4.42, 32.0], [-7.75, -5.37, 31.67], [-11.95, -4.77, 31.63], [-9.93, -3.47, 30.94], [-4.6, -5.72, 30.74], [-1.22, -6.24, 30.0], [-6.54, -3.9, 29.6], [-10.64, -1.67, 41.0], [-2.54, -2.85, 40.59], [-8.55, -0.34, 40.42], [-4.13, -0.97, 40.18], [-12.14, -3.09, 39.5], [-7.19, -2.2, 39.46], [-2.22, -1.19, 38.48], [-9.64, -1.83, 38.53], [-5.03, -2.48, 38.35], [-12.01, -1.46, 37.58], [-7.21, -0.54, 37.48], [-2.85, -2.76, 36.54], [-10.91, -3.29, 36.21], [-4.34, -0.9, 36.02], [-8.77, -1.97, 36.05], [-1.07, -1.33, 35.35], [-6.61, -2.25, 34.92], [-3.38, -2.67, 33.96], [-9.75, -1.81, 33.81], [-7.62, -0.49, 33.43], [-12.29, -3.1, 33.33], [-5.03, -0.81, 32.79], [-1.92, -1.22, 31.94], [-7.27, -2.17, 31.66], [-11.41, -1.63, 31.62], [-9.34, -0.32, 31.12], [-4.12, -2.57, 30.65], [-0.62, -3.14, 29.77], [-5.97, -0.7, 29.66], [-12.14, -11.33, 41.0], [-4.05, -12.52, 40.59], [-10.05, -10.01, 40.42], [-5.63, -10.64, 40.18], [-13.65, -12.75, 39.5], [-8.7, -11.86, 39.46], [-3.72, -10.86, 38.48], [-11.15, -11.49, 38.53], [-6.54, -12.14, 38.35], [-13.52, -11.12, 37.58], [-8.72, -10.21, 37.48], [-4.36, -12.42, 36.54], [-10.41, -0.07, 36.21], [-5.85, -10.57, 36.02], [-10.27, -11.63, 36.05], [-2.57, -10.99, 35.35], [-8.12, -11.92, 34.93], [-4.88, -12.36, 33.97], [-11.24, -11.47, 33.78], [-9.12, -10.13, 33.47], [-13.76, -12.74, 33.28], [-6.56, -10.5, 32.87], [-3.42, -10.92, 32.04], [-8.81, -11.83, 31.73], [-12.84, -11.25, 31.49], [-10.8, -9.88, 31.11], [-5.66, -12.21, 30.74], [-2.2, -12.74, 30.11], [-7.61, -10.33, 29.79]], "relaxed_positions_A": [[-10.05, -12.17, 7.0], [-8.04, -8.79, 7.56], [-8.03, -1.55, 8.31], [-10.06, -5.15, 8.26], [-8.04, -11.18, 8.85], [-10.06, -8.05, 9.44], [-10.04, -1.14, 10.05], [-8.04, -4.76, 10.04], [-10.05, -10.43, 10.74], [-8.04, -7.06, 11.33], [-10.05, -3.83, 12.65], [-8.04, -0.46, 13.29], [-10.05, -6.16, 13.89], [-8.04, -9.83, 14.03], [-8.04, -2.9, 14.57], [-8.04, -12.61, 15.14], [-8.04, -5.69, 15.68], [-10.05, -9.36, 15.83], [-10.05, -2.17, 16.42], [-10.05, -11.69, 17.06], [-8.04, -8.46, 18.33], [-10.05, -5.09, 18.97], [-8.04, -10.79, 19.57], [-8.04, -1.57, 19.72], [-10.05, -7.53, 20.25], [-8.04, -4.36, 20.82], [-10.05, -10.32, 21.36], [-10.05, -1.1, 21.51], [-8.04, -6.8, 22.1], [-10.05, -3.43, 22.74], [-7.98, -0.47, 24.38], [-8.13, -9.94, 24.18], [-8.31, -2.49, 26.05], [-8.99, -6.24, 25.74], [-7.92, -12.23, 25.58], [-9.81, -8.6, 25.93], [-10.26, -1.59, 28.7], [-6.9, -5.66, 27.61], [-9.93, -11.86, 28.97], [-9.16, -8.23, 29.07], [-6.03, -12.17, 7.0], [-4.02, -8.79, 7.56], [-4.01, -1.55, 8.31], [-6.04, -5.15, 8.26], [-4.02, -11.18, 8.85], [-6.04, -8.05, 9.44], [-6.02, -1.14, 10.05], [-4.02, -4.76, 10.04], [-6.03, -10.43, 10.74], [-4.02, -7.06, 11.33], [-6.03, -3.83, 12.65], [-4.02, -0.46, 13.29], [-6.03, -6.16, 13.89], [-4.02, -9.83, 14.03], [-4.02, -2.9, 14.57], [-4.02, -12.61, 15.14], [-4.02, -5.69, 15.68], [-6.03, -9.36, 15.83], [-6.03, -2.17, 16.42], [-6.03, -11.69, 17.06], [-4.02, -8.46, 18.33], [-6.03, -5.09, 18.97], [-4.02, -10.79, 19.57], [-4.02, -1.57, 19.72], [-6.03, -7.53, 20.25], [-4.02, -4.36, 20.82], [-6.03, -10.32, 21.36], [-6.03, -1.1, 21.51], [-4.02, -6.8, 22.1], [-6.03, -3.43, 22.74], [-4.04, -0.74, 24.26], [-4.14, -9.84, 24.31], [-3.22, -4.16, 26.58], [-5.04, -5.85, 25.71], [-4.23, -12.21, 25.62], [-6.15, -8.69, 25.47], [-6.01, -2.25, 27.32], [-2.82, -4.47, 29.16], [-5.57, -10.33, 28.06], [-3.54, -7.7, 28.96], [-2.0, -12.17, 7.0], [-12.06, -8.79, 7.56], [-12.05, -1.55, 8.31], [-2.02, -5.15, 8.26], [-12.07, -11.18, 8.85], [-2.01, -8.05, 9.44], [-2.0, -1.14, 10.05], [-12.06, -4.76, 10.04], [-2.0, -10.43, 10.74], [-12.06, -7.06, 11.33], [-2.01, -3.83, 12.65], [-12.06, -0.46, 13.29], [-2.01, -6.16, 13.89], [-12.06, -9.83, 14.03], [-12.06, -2.9, 14.57], [-12.06, -12.61, 15.14], [-12.06, -5.69, 15.68], [-2.01, -9.36, 15.83], [-2.01, -2.17, 16.42], [-2.01, -11.69, 17.06], [-12.06, -8.46, 18.33], [-2.01, -5.09, 18.97], [-12.06, -10.79, 19.57], [-12.06, -1.57, 19.72], [-2.01, -7.53, 20.25], [-12.06, -4.36, 20.82], [-2.01, -10.32, 21.36], [-2.01, -1.1, 21.51], [-12.06, -6.8, 22.1], [-2.01, -3.43, 22.74], [-12.13, -0.57, 24.75], [-12.4, -9.66, 24.57], [-11.93, -3.55, 27.22], [-1.16, -5.44, 25.67], [-12.42, -11.89, 26.09], [-2.02, -8.15, 25.96], [-2.44, -1.07, 28.87], [-10.91, -5.01, 28.93], [-2.25, -11.11, 27.86], [-12.31, -8.11, 28.04], [-11.55, -8.16, 41.0], [-3.45, -9.34, 40.6], [-9.46, -6.83, 40.42], [-5.04, -7.46, 40.18], [-13.06, -9.57, 39.51], [-8.11, -8.68, 39.47], [-3.13, -7.68, 38.48], [-10.55, -8.32, 38.54], [-5.94, -8.97, 38.36], [-12.92, -7.95, 37.58], [-8.12, -7.03, 37.48], [-3.77, -9.24, 36.55], [-11.82, -9.78, 36.22], [-5.25, -7.39, 36.03], [-9.68, -8.46, 36.06], [-1.98, -7.82, 35.36], [-7.51, -8.73, 34.95], [-4.26, -9.18, 33.98], [-10.63, -8.29, 33.79], [-8.5, -6.92, 33.44], [-13.12, -9.6, 33.25], [-5.92, -7.31, 32.83], [-2.8, -7.72, 32.02], [-8.16, -8.63, 31.76], [-12.22, -8.05, 31.52], [-10.18, -6.63, 31.19], [-5.01, -9.17, 30.8], [-1.61, -9.52, 30.09], [-6.59, -7.23, 29.62], [-11.04, -4.94, 41.0], [-2.95, -6.12, 40.6], [-8.95, -3.61, 40.42], [-4.53, -4.24, 40.18], [-12.55, -6.35, 39.51], [-7.6, -5.46, 39.47], [-2.62, -4.46, 38.48], [-10.05, -5.09, 38.54], [-5.44, -5.75, 38.36], [-12.42, -4.73, 37.58], [-7.62, -3.81, 37.48], [-3.26, -6.02, 36.55], [-11.32, -6.56, 36.22], [-4.75, -4.17, 36.03], [-9.17, -5.24, 36.06], [-1.47, -4.6, 35.36], [-7.01, -5.52, 34.94], [-3.76, -5.96, 33.98], [-10.14, -5.06, 33.8], [-8.0, -3.73, 33.42], [-12.65, -6.38, 33.3], [-5.43, -4.08, 32.82], [-2.32, -4.47, 32.05], [-7.63, -5.41, 31.64], [-11.8, -4.8, 31.63], [-9.83, -3.49, 30.86], [-4.46, -5.81, 30.8], [-1.08, -6.24, 30.06], [-6.21, -4.0, 29.57], [-10.54, -1.72, 41.0], [-2.45, -2.9, 40.6], [-8.45, -0.39, 40.42], [-4.03, -1.02, 40.18], [-12.05, -3.13, 39.51], [-7.1, -2.24, 39.47], [-2.12, -1.24, 38.48], [-9.54, -1.87, 38.54], [-4.94, -2.52, 38.36], [-11.92, -1.51, 37.58], [-7.12, -0.59, 37.48], [-2.76, -2.8, 36.55], [-10.82, -3.34, 36.22], [-4.25, -0.95, 36.03], [-8.67, -2.01, 36.06], [-0.97, -1.38, 35.36], [-6.5, -2.31, 34.94], [-3.27, -2.72, 33.97], [-9.64, -1.85, 33.8], [-7.51, -0.54, 33.46], [-12.17, -3.13, 33.35], [-4.94, -0.86, 32.82], [-1.84, -1.26, 31.97], [-7.16, -2.23, 31.65], [-11.35, -1.67, 31.59], [-9.23, -0.37, 31.11], [-3.98, -2.64, 30.73], [-0.61, -3.15, 29.8], [-5.82, -0.8, 29.7], [-12.05, -11.38, 41.0], [-3.95, -12.56, 40.6], [-9.96, -10.05, 40.42], [-5.54, -10.68, 40.18], [-13.56, -12.79, 39.51], [-8.61, -11.9, 39.47], [-3.63, -10.9, 38.48], [-11.05, -11.54, 38.54], [-6.45, -12.19, 38.36], [-13.42, -11.17, 37.58], [-8.63, -10.25, 37.48], [-4.27, -12.47, 36.55], [-10.31, -0.12, 36.22], [-5.76, -10.61, 36.03], [-10.18, -11.68, 36.06], [-2.48, -11.04, 35.36], [-8.02, -11.97, 34.95], [-4.78, -12.39, 33.98], [-11.14, -11.52, 33.79], [-9.0, -10.18, 33.49], [-13.66, -12.79, 33.29], [-6.46, -10.54, 32.84], [-3.34, -10.94, 32.04], [-8.73, -11.89, 31.74], [-12.74, -11.31, 31.49], [-10.67, -9.95, 31.07], [-5.58, -12.21, 30.73], [-2.15, -12.73, 30.12], [-7.57, -10.46, 29.73]], "largest_force_eV_per_A": 0.244}, "notes_on_the_results": {"warnings": ["The joined cell has rearranged, moving an atom of As in As₂Te₃ by 2.6 Å, and another search could end elsewhere.", "The crystals have begun to react or mix, and the values include that. These atoms have lost at least half of their shortest bonds to their own crystal, and are bonded to the other: 3 Te of As₂Te₃ (from As to Nb) and 1 As of As₂Te₃ (from Te to Nb).", "The comparison with measurements was made on an earlier build than this pair's runs, and wasn't repeated on theirs.", "The comparison with measurements had no search of the whole zone, and took every spin–orbit shift from r²SCAN, so it doesn't test how the edges of As₂Te₃ are found here."]}, "run_times": ["structure search with the learned potential PET-MAD and D3 (236 atoms): 754 s on 16 vCPUs (AMD EPYC).", "r²SCAN+rVV10 potentials and edges of a bulk crystal in our DFT code (10 atoms): 6 s on 16 vCPUs (AMD EPYC).", "HSE06 band edges of a bulk crystal in our DFT code (10 atoms): 19 s on 16 vCPUs (AMD EPYC).", "r²SCAN+rVV10 relaxation of a slab in our DFT code, 3 runs (116 to 236 atoms): 108 to 3,757 s each on 16 vCPUs (AMD EPYC).", "r²SCAN+rVV10 single point of a slab in our DFT code (236 atoms): 420 s on 60 vCPUs (AMD EPYC).", "r²SCAN+rVV10 single point of a slab in our DFT code, 2 runs (116 to 120 atoms): 157 to 202 s each on 16 vCPUs (AMD EPYC, Intel Xeon).", "structure search with the learned potential PET-MAD and D3 (236 atoms): 809 s on 16 vCPUs (AMD EPYC).", "r²SCAN+rVV10 single point of a slab in our DFT code, 2 runs (236 atoms): 251 to 402 s each on 32 vCPUs (AMD EPYC, Intel Xeon).", "r²SCAN+rVV10 single point of a slab in our DFT code (120 atoms): 227 s on 8 vCPUs (Intel Xeon).", "r²SCAN+rVV10 single point of a slab in our DFT code, 2 runs (116 atoms): 66 to 67 s each on 16 vCPUs (AMD EPYC).", "potentials and band edges of a bulk crystal in our DFT code, in r²SCAN+rVV10 (10 atoms): 9 s on 16 vCPUs (Intel Xeon).", "r²SCAN+rVV10 relaxation of a slab in our DFT code (236 atoms): 2,308 s on 32 vCPUs (Intel Xeon).", "r²SCAN+rVV10 relaxation of a slab in our DFT code (116 atoms): 361 s on 16 vCPUs (Intel Xeon).", "energies of bare slabs, with their faces cut and relaxed, in the learned potential PET-MAD with D3 (116 atoms): 41 s on 4 vCPUs (AMD EPYC).", "HSE06 band edges of As₂Te₃, at listed points and over the zone, in our DFT code (10 atoms): 22 s on 16 vCPUs (AMD EPYC).", "HSE06 band edges of As₂Te₃ over the zone, without and with spin–orbit coupling, each started from r²SCAN, in our DFT code (10 atoms): 510 s on 16 vCPUs (Intel Xeon)."]}